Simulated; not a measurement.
{"reaction": "MoClF3 + HF → MoF4 + HCl", "what": "Protolysis in the gas: the F of HF takes the place of Cl on Mo, and that leaves with its H.", "about": "One reaction of two uncharged molecules in the gas. The first is a precursor for atomic layer or chemical vapour deposition, a fragment of one or the product of its earlier exchanges, and the other a co-reactant, etchant, by-product or radical that it may meet. Such reactions run where doses overlap, and are only analogues of those on a surface. The reaction was listed by rule, so the same pair may react faster in another way, and its molecules may never have been made. Each is taken as a monomer, though some, such as BH3 and many of Al's, dimerise. Formulas show which atoms are joined, and no multiple bonds.", "method": {"program": "PySCF 2.15.1, in Gaussian basis sets with density fitting. Elements beyond Kr have scalar-relativistic core potentials, and lighter ones no relativity.", "search": "The learned potential OrbMol-v2 searched each molecule's shapes, conformers and spins. It sought the path from random guesses with the bonds half made, and by drawing the free molecules together, and followed each saddle down on both sides. Isomers of one complex are taken to interconvert freely.", "structures": "The lowest few forms of each molecule and the lowest path's saddles were relaxed in ωB97X-D3(BJ), in def2-TZVP with def2-SVP on C and H. So were that path's intermediates, and the reactants' complex and the deepest one where the potential binds them by over 34 kJ/mol, in one whole spin. That functional also gave the harmonic vibrations (by finite differences), the dipoles, the Mayer bond orders and the Hirshfeld charges, whose free atoms are spherical, spin-restricted Hartree–Fock ones.", "energies": "Single points on those structures in def2-TZVPD, with no counterpoise correction. ωB97M-V is the main method, and each molecule has the spin that is lowest in it. Open shells are unrestricted, and so is a singlet saddle, pair's complex or molecule with a partly filled d shell, where ωB97X-D3(BJ) finds that lower. Those states were tested for stability only in that functional, from which the others start. The d⁰ molecules of Cr, Ru and Os were tested too, unless a doubt says otherwise, but are taken as open shells only where all four functionals prefer that by 8 kJ/mol or more, since exact exchange favours it. Other singlet molecules are restricted and untested. r²SCAN has no exact exchange, and usually puts barriers too low. Spin–orbit coupling is left out, but for the levels of free O, OH and halogen atoms, which are from separate first-order PBE0 runs in our DFT code.", "CCSD(T)": "On restricted Hartree–Fock orbitals with a frozen core, in def2-TZVPP, plus MP2's change on going to def2-QZVPP. It isn't extrapolated to a complete basis. Transition metals' outer s and p shells, and the d shells of Ga to Br and In to I, are correlated in these valence bases with no counterpoise correction, which overbinds their saddles and complexes (by up to 26 kJ/mol, or 39%, in a few tests in MP2).", "thermal_terms": "Ideal gases at 1 bar, of rigid rotors with unscaled harmonic vibrations, each in one conformer. The entropy of modes under about 100 cm⁻¹ is damped by Grimme's formula. All the methods share these terms.", "rates": "Transition-state theory from the free reactants over each saddle, with Eckart's tunnelling. That is in series with their meeting, as hard spheres 5 Å across, and with the products' parting, by detailed balance with such a meeting (or for a single product, with its falling apart at kT/h). They're forward rates, in the limit of high pressure, with any complex in a steady state. An error of 10 kJ/mol changes one eightfold at 300 °C. The shared entropies' error can be tenfold too, and isn't in the spread."}, "known_errors": ["Against measurements on small molecules, ωB97M-V missed three of our five marks. Its reaction enthalpies are off by 7 kJ/mol on average (8%) in 27 cases with no transition metal, which passed, and by 20 (24%) in 14 with one, which missed. Its 16 rates of abstraction are off threefold on average, which passed. Its 12 other rates are off twentyfold, and their changes between like cases by 106%, which missed. The worst are its only two of transition metals: Ti(NMe2)4 with NH3 is ten million times too slow, for no known reason, and Fe(CO)4 with H2, which changes spin, 20,000 times too fast. Its 20 activation energies are off by 7 kJ/mol (42%), which missed. In that order CCSD(T), which lacks that Ti case, is off by 6%, 16%, elevenfold, eightfold and 21%. Four more cases have no calculated rate. Nearly all the rates are of silanes and germanes, and none is of Mo, W, Ru, Rh or Ir, nor of an exchange between centres, a silylation, an addition to an oxo or a transfer of O.", "In 47 random cases with a rate, most of them small, a separate search from other random starts gave one over ten times higher in 1 (2%), by 300,000 times, and over ten times lower in 2.", "DFT refines only the potential's lowest saddle for a stage, unless that fails. "], "molecules": {"MoClF3": {"spin": "triplet", "other_spins_over_it_kJ_mol": {"singlet, as one determinant that mixes spins (⟨S²⟩ is 1.00 in ωB97M-V), so the pure spin's gap can be twice this": {"ωB97M-V": 37.1, "PW6B95-D3(BJ)": 36.0, "PBE0-D3(BJ)": 38.9, "r²SCAN-D4": 46.5}}, "reacting_bonds": ["Mo–Cl 2.24 Å, order 1.10"], "charges_e": ["Mo +0.91"], "dipole_D": 0.79, "symmetry_number": 3}, "HF": {"spin": "singlet", "reacting_bonds": ["H–F 0.93 Å, order 0.97"], "dipole_D": 1.9, "symmetry_number": 1}, "MoF4": {"spin": "triplet", "other_spins_over_it_kJ_mol": {"singlet, as one determinant that mixes spins (⟨S²⟩ is 0.99 in ωB97M-V), so the pure spin's gap can be twice this": {"ωB97M-V": 38.1, "PW6B95-D3(BJ)": 38.0, "PBE0-D3(BJ)": 41.0, "r²SCAN-D4": 48.9}}, "reacting_bonds": ["Mo–F 1.85 Å, order 0.87"], "charges_e": ["Mo +1.01"], "dipole_D": 0.02, "symmetry_number": 12}, "HCl": {"spin": "singlet", "reacting_bonds": ["H–Cl 1.28 Å, order 0.99"], "dipole_D": 1.26, "symmetry_number": 1}}, "reaction_enthalpy_at_298_K_kJ_mol": {"ωB97M-V": 12.1, "PW6B95-D3(BJ)": 17.4, "PBE0-D3(BJ)": 20.5, "r²SCAN-D4": 15.8, "CCSD(T)": 20.6, "range": "8.5 kJ/mol, 49% of their mean size", "signs": "agree"}, "of_which_zero_point_kJ_mol": -5.7, "reaction_entropy_at_298_K_J_mol_K": -1.6, "ωB97M-V_reaction_free_energy_at_1_bar_kJ_mol": {"100 °C": 12.9, "200 °C": 13.4, "300 °C": 13.9, "400 °C": 14.6}, "paths": [{"whole_spin": "triplet", "tries": 192, "path": "The lowest found. A lower one may exist.", "stages": [{"saddle_between": "the reactants' complex and the products' complex, by descents in DFT", "imaginary_mode_cm-1": "172i", "enthalpy_over_the_free_reactants_at_298_K_kJ_mol": {"ωB97M-V": 29.1, "PW6B95-D3(BJ)": 38.0, "PBE0-D3(BJ)": 33.9, "r²SCAN-D4": 21.4, "CCSD(T)": 35.2, "range": "16.6 kJ/mol, 53% of their mean size", "signs": "agree"}, "of_which_zero_point_kJ_mol": 1.5, "entropy_at_298_K_J_mol_K": -141.4, "parting": ["Mo–Cl 2.48 Å, order 0.68", "H–F 1.06 Å, order 0.60"], "forming": ["Mo–F 2.10 Å, order 0.41", "H–Cl 1.70 Å, order 0.35"], "charge_on_the_first_reactants_atoms_e": -0.03, "spin_on_them": 1.97, "structure_Å": "Mo 0.00 0.00 0.00; Cl 0.07 1.79 1.72; F -1.81 0.24 -0.22; F 0.62 -1.17 1.25; F 0.20 -0.86 -1.64; F 0.60 1.83 -0.84; H 0.47 2.25 0.13"}], "lowest_complexes_found": [{"what": "the reactants' complex", "enthalpy_over_the_free_reactants_at_298_K_kJ_mol": {"ωB97M-V": -36.2, "PW6B95-D3(BJ)": -31.8, "PBE0-D3(BJ)": -30.5, "r²SCAN-D4": -39.2, "range": "8.7 kJ/mol, 25% of their mean size", "signs": "agree"}, "entropy_at_298_K_J_mol_K": -122.9, "parting": ["Mo–Cl 2.27 Å, order 0.98", "H–F 0.94 Å, order 0.90"], "forming": ["Mo–F 2.37 Å, order 0.21", "H–Cl 2.45 Å, order 0.05"], "charge_on_the_first_reactants_atoms_e": -0.13, "spin_on_them": 1.98}]}], "rates": {"°C": [100, 200, 300, 400], "log10_rate_constant_cm3_per_molecule_and_s": {"ωB97M-V": [-17.9, -16.8, -16.1, -15.6], "PW6B95-D3(BJ)": [-19.1, -17.8, -16.9, -16.3], "PBE0-D3(BJ)": [-18.5, -17.3, -16.6, -16.0], "r²SCAN-D4": [-16.8, -16.0, -15.4, -15.0], "CCSD(T)": [-18.7, -17.5, -16.7, -16.1], "range": [2.3, 1.8, 1.5, 1.3]}, "ωB97M-V_log10_chance_per_collision": [-8.6, -7.6, -6.9, -6.5], "ωB97M-V_limited_at_300_°C_by": "a saddle", "ωB97M-V_tunnelling_factor_at_the_highest_saddle": [1.0, 1.0, 1.0, 1.0]}, "run_times": ["search over shapes, conformers and spins, with the learned potential OrbMol-v2, 4 runs (2 to 5 atoms): 10 to 29 s each on 4 vCPUs (AMD EPYC).", "ωB97X-D3(BJ) relaxations and vibrations, and single points in four functionals, in PySCF, 2 runs (5 atoms): 743 to 1,846 s each on 16 vCPUs (AMD EPYC).", "ωB97X-D3(BJ) relaxations and vibrations, and single points in four functionals, in PySCF, 2 runs (2 atoms): 8 to 10 s each on 4 vCPUs (AMD EPYC).", "search for a reaction's path, with the learned potential OrbMol-v2, 2 runs (7 atoms): 194 to 241 s each on 16 vCPUs (AMD EPYC).", "ωB97X-D3(BJ) saddle search and vibrations, and single points in four functionals, in PySCF (7 atoms): 1,439 s on 8 vCPUs (AMD EPYC).", "ωB97X-D3(BJ) relaxation of a complex, its vibrations, and single points in four functionals, in PySCF (7 atoms): 456 s on 8 vCPUs (AMD EPYC).", "CCSD(T) in a triple-zeta basis, and MP2 in that and a quadruple-zeta one, in PySCF (7 atoms): 4,854 s on 16 vCPUs (AMD EPYC).", "CCSD(T) in a triple-zeta basis, and MP2 in that and a quadruple-zeta one, in PySCF, 2 runs (5 atoms): 1,399 to 1,758 s each on 8 vCPUs (AMD EPYC).", "CCSD(T) in a triple-zeta basis, and MP2 in that and a quadruple-zeta one, in PySCF, 2 runs (2 atoms): 4 s each on 4 vCPUs (AMD EPYC)."]}